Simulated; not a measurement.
{"material": "R-3m GaGeTe(0001) on P6₃/mmc MoTe₂(0001)", "family": "junctions of semiconductors and insulators", "design": {"substrate": "MoTe2", "film": "GaGeTe", "fit": 1}, "method": "One abrupt interface between two stoichiometric slabs in vacuum, at 0 K, with the film strained to the substrate. Indices are on the axes of each space group's standard setting. Each crystal was relaxed beforehand in r²SCAN+rVV10 in VASP. The learned potential PET-MAD ranked its faces and endings, and with D3 chose the arrangement, and but for magnetic metals and some other magnets set the film's thinning and inner displacements and each slab's far face, which DFT holds as they are. r²SCAN+rVV10 in our DFT code (PAW, 480 eV, dipole correction) relaxed up to 6 Å on each side of the interface, and the same atoms of each slab alone, for up to three pairs of endings. The values are those of the pair with the highest work of separation less the cost of its two cuts, which is the potential's less what the bare slabs gain in DFT. Band edges are those of the unstrained bulk crystals in HSE06, plus any spin–orbit shift from r²SCAN in VASP, lined up by the atoms' potentials in each slab's middle, and followed to the interface along any field there.", "check_against_measurements": {"summary": "The valence offsets were compared with published measurements on 103 pairs, whatever face was measured, and the conduction offsets on 40, many of them derived from measured gaps. They were 0.91 and 0.93 eV off (root mean square). Half of the valence offsets were within 0.38 eV, but 19 missed by over 1 eV, and the worst by 3.9 eV. Sorted afterwards, those with a face that is said to be made neutral by a partly filled plane, or with a warning of a field, did no better than predicting no change, and those with a gap of over 6 eV were about 1.2 eV off. The work and the dipole are unchecked. About a fifth of the library was added after this comparison: most of its magnets, ordered alloys and semimetals, every crystal of over 24 atoms, and those with Pr, Nd or a noble gas.", "properties": {"valence offset": {"bar": "missed, with a mean error in a change of 0.92 eV, against a bar of 0.35 and 1.76 for predicting no change", "least_change_taken_as_resolved": "0.95 eV"}, "conduction offset": {"bar": "missed, with a mean error in a change of 0.70 eV, against a bar of 0.35 and 1.42 for predicting no change", "least_change_taken_as_resolved": "0.95 eV"}}}, "known_limit": "Our DFT code often warns that a k-mesh, which is shifted off Γ, lacks the crystal's symmetry. For 107 bulk crystals with that warning, the HSE06 gaps were within 0.1 eV of VASP's. Its effect on the slabs is untested.", "warnings": ["Spin–orbit coupling may close or invert GaGeTe's gap, which these edges don't allow for, so they may be out by a few tenths of an eV.", "Nothing tests how far the two crystals would react in time, or whether this interface could be grown. Other faces, endings or oxygen contents can give very different values."], "substrate": {"formula": "MoTe2", "space_group": "P6_3/mmc", "lattice_lengths_A": [3.546, 3.546, 14.239], "face": "(0001)", "cells_in_the_ending": 1, "outer_planes_before_relaxing": "Te, Mo at 1.8 Å", "on_the_relaxed_bare_face": "each element's outermost atom lies at a depth of 0.0 Å for Te and 1.8 Å for Mo", "hse06_gap_eV": 1.21, "r2scan_rvv10_gap_without_spin_orbit_coupling_eV": 0.9, "spin_orbit_coupling_included": true, "bare_ionisation_energy_eV": 5.14, "bare_electron_affinity_eV": 3.93}, "film": {"formula": "GaGeTe", "space_group": "R-3m", "lattice_lengths_A": [4.054, 4.054, 35.182], "face": "(0001)", "cells_in_the_ending": 1, "outer_planes_before_relaxing": "Te, Ga at 1.3 Å", "on_the_relaxed_bare_face": "each element's outermost atom lies at a depth of 0.0 Å for Te, 1.2 Å for Ga and 3.7 Å for Ge", "note": "The lattice lengths are the unstrained crystal's, and the bare levels the strained film's.", "hse06_gap_eV": 0.8, "r2scan_rvv10_gap_without_spin_orbit_coupling_eV": 0.51, "spin_orbit_coupling_included": true, "bare_ionisation_energy_eV": 4.66, "bare_electron_affinity_eV": 3.86}, "fit": "3 cells of GaGeTe(0001) on 4 of MoTe₂(0001), with [1-100] along [11-20], in 43.6 Å² and 84 atoms; the film is strained by +1.0% and +1.0% in the plane and −0.4% along its normal", "values": {"valence_offset_eV": 0.44, "conduction_offset_eV": 0.04, "work_of_separation_J_per_m2": 0.24, "shortest_distance_across_A": 3.94, "interface_dipole_eV": -0.04, "alignment": "between types I and II, as the two conduction edges are nearly level"}, "standard_errors": {}, "definitions": {"valence_offset_eV": "The film's valence edge less the substrate's.", "conduction_offset_eV": "The film's conduction edge less the substrate's.", "work_of_separation_J_per_m2": "The energy to part the interface into two relaxed slabs, with the film still strained.", "shortest_distance_across_A": "The shortest distance between an atom of the substrate and one of the film.", "interface_dipole_eV": "How far joining raises the film's levels against the substrate's, from where a common vacuum level puts them."}, "search": ["the learned potential PET-MAD, with D3's dispersion, relaxed 32 placings, and has a work of separation of 0.27 J/m² for this one", "MoTe₂ ends, before relaxing and in one cell of its face, in Te, Mo at 1.8 Å", "GaGeTe ends, before relaxing and in one cell of its face, in Te, Ga at 1.3 Å"], "other_endings": [], "bonding": "shortest distance across 3.94 Å (Te–Te, the film's atom first); contacts within 1.17 times their covalent radii and 0.7 Å of both atoms' shortest: none", "structure": {"cell_A": [[7.092, 0.0, 0.0], [-3.546, 6.142, 0.0], [0.0, 0.0, 61.44]], "symbols": "Te Mo Te Te Mo Te Te Mo Te Te Mo Te Te Mo Te Te Mo Te Te Mo Te Te Mo Te Te Mo Te Te Mo Te Te Mo Te Te Mo Te Te Mo Te Te Mo Te Te Mo Te Te Mo Te Te Ga Ge Ge Ga Te Te Ga Ge Ge Ga Te Te Ga Ge Ge Ga Te Te Ga Ge Ge Ga Te Te Ga Ge Ge Ga Te Te Ga Ge Ge Ga Te", "substrate_atoms": 48, "positions_from_the_learned_potential_A": [[1.77, 1.02, 6.55], [-0.01, 2.05, 8.34], [1.77, 1.02, 10.13], [0.0, 2.05, 13.61], [1.77, 1.02, 15.4], [0.0, 2.05, 17.2], [1.77, 1.02, 20.73], [0.0, 2.05, 22.52], [1.77, 1.02, 24.32], [0.0, 2.04, 27.8], [1.78, 1.02, 29.59], [-0.0, 2.03, 31.37], [-0.0, 4.09, 6.55], [-1.78, 5.12, 8.34], [-0.01, 4.09, 10.13], [-1.77, 5.12, 13.61], [0.0, 4.09, 15.4], [-1.77, 5.12, 17.2], [0.0, 4.09, 20.73], [-1.77, 5.12, 22.52], [0.0, 4.09, 24.32], [-1.76, 5.12, 27.8], [0.01, 4.09, 29.59], [-1.75, 5.12, 31.38], [5.31, 1.02, 6.55], [3.54, 2.05, 8.34], [5.31, 1.02, 10.13], [3.55, 2.05, 13.61], [5.32, 1.02, 15.4], [3.55, 2.05, 17.2], [5.32, 1.02, 20.73], [3.55, 2.05, 22.52], [5.32, 1.02, 24.32], [3.55, 2.05, 27.8], [5.31, 1.02, 29.59], [3.54, 2.06, 31.38], [3.54, 4.09, 6.55], [1.77, 5.12, 8.34], [3.54, 4.09, 10.13], [1.77, 5.12, 13.61], [3.55, 4.09, 15.4], [1.77, 5.12, 17.2], [3.55, 4.09, 20.73], [1.77, 5.12, 22.52], [3.55, 4.09, 24.32], [1.78, 5.12, 27.79], [3.55, 4.1, 29.59], [1.78, 5.12, 31.39], [5.21, 3.02, 54.89], [2.85, 3.02, 53.66], [2.84, 3.02, 51.23], [4.02, 0.97, 50.44], [4.02, 0.97, 48.01], [1.66, 0.97, 46.77], [4.02, 0.97, 43.2], [1.66, 5.06, 41.96], [1.66, 0.97, 39.53], [2.84, 3.02, 38.74], [2.84, 3.01, 36.31], [4.02, 0.96, 35.07], [1.66, 5.07, 54.89], [-0.7, 5.07, 53.66], [-0.71, 5.06, 51.23], [0.48, 3.02, 50.44], [0.48, 3.02, 48.01], [5.21, 3.02, 46.77], [0.48, 3.02, 43.2], [1.66, 0.97, 41.96], [5.2, 3.02, 39.53], [-0.71, 5.06, 38.74], [-0.71, 5.06, 36.31], [0.48, 3.02, 35.08], [1.66, 0.97, 54.89], [6.39, 0.97, 53.66], [6.39, 0.97, 51.23], [4.02, 5.06, 50.44], [4.02, 5.07, 48.01], [1.66, 5.07, 46.77], [4.02, 5.07, 43.2], [5.2, 3.02, 41.96], [1.66, 5.06, 39.53], [6.39, 0.97, 38.74], [6.39, 0.96, 36.31], [4.02, 5.06, 35.07]], "relaxed_positions_A": [[1.77, 1.02, 6.55], [-0.01, 2.05, 8.34], [1.77, 1.02, 10.13], [0.0, 2.05, 13.61], [1.77, 1.02, 15.4], [0.0, 2.05, 17.2], [1.77, 1.02, 20.73], [0.0, 2.05, 22.52], [1.77, 1.02, 24.32], [-0.0, 2.04, 27.78], [1.78, 1.02, 29.57], [-0.01, 2.03, 31.35], [-0.0, 4.09, 6.55], [-1.78, 5.12, 8.34], [-0.01, 4.09, 10.13], [-1.77, 5.12, 13.61], [0.0, 4.09, 15.4], [-1.77, 5.12, 17.2], [0.0, 4.09, 20.73], [-1.77, 5.12, 22.52], [0.0, 4.09, 24.32], [-1.76, 5.11, 27.78], [0.01, 4.08, 29.57], [-1.75, 5.12, 31.36], [5.31, 1.02, 6.55], [3.54, 2.05, 8.34], [5.31, 1.02, 10.13], [3.55, 2.05, 13.61], [5.32, 1.02, 15.4], [3.55, 2.05, 17.2], [5.32, 1.02, 20.73], [3.55, 2.05, 22.52], [5.32, 1.02, 24.32], [3.55, 2.05, 27.78], [5.31, 1.02, 29.57], [3.54, 2.06, 31.35], [3.54, 4.09, 6.55], [1.77, 5.12, 8.34], [3.54, 4.09, 10.13], [1.77, 5.12, 13.61], [3.55, 4.09, 15.4], [1.77, 5.12, 17.2], [3.55, 4.09, 20.73], [1.77, 5.12, 22.52], [3.55, 4.09, 24.32], [1.78, 5.11, 27.78], [3.55, 4.11, 29.57], [1.78, 5.11, 31.37], [5.21, 3.02, 54.93], [2.85, 3.02, 53.69], [2.84, 3.02, 51.27], [4.02, 0.97, 50.47], [4.03, 0.97, 48.04], [1.66, 0.97, 46.8], [4.02, 0.97, 43.24], [1.66, 5.06, 42.0], [1.66, 0.97, 39.57], [2.84, 3.01, 38.79], [2.84, 3.01, 36.36], [4.02, 0.96, 35.13], [1.67, 5.07, 54.93], [-0.7, 5.07, 53.69], [-0.7, 5.06, 51.27], [0.48, 3.02, 50.47], [0.48, 3.02, 48.04], [5.21, 3.02, 46.8], [0.48, 3.02, 43.24], [1.66, 0.97, 42.0], [5.21, 3.02, 39.57], [-0.71, 5.06, 38.79], [-0.71, 5.06, 36.37], [0.48, 3.03, 35.13], [1.67, 0.97, 54.93], [6.39, 0.97, 53.69], [6.39, 0.97, 51.27], [4.02, 5.06, 50.47], [4.03, 5.07, 48.04], [1.66, 5.07, 46.8], [4.02, 5.07, 43.24], [5.21, 3.02, 42.0], [1.66, 5.06, 39.57], [6.39, 0.97, 38.79], [6.39, 0.97, 36.36], [4.01, 5.06, 35.12]], "largest_force_eV_per_A": 0.015}, "run_times": ["structure search with the learned potential PET-MAD and D3 (84 atoms): 130 s on 16 vCPUs (Intel Xeon).", "r²SCAN+rVV10 potentials and edges of a bulk crystal in our DFT code, 2 runs (6 atoms): 4 to 5 s each on 16 vCPUs (AMD EPYC).", "HSE06 band edges of a bulk crystal in our DFT code, 2 runs (6 atoms): 15 to 31 s each on 16 vCPUs (AMD EPYC, Intel Xeon).", "r²SCAN+rVV10 relaxation of a slab in our DFT code, 3 runs (36 to 84 atoms): 55 to 249 s each on 16 vCPUs (AMD EPYC).", "r²SCAN+rVV10 single point of a slab in our DFT code, 3 runs (36 to 84 atoms): 38 to 111 s each on 16 vCPUs (AMD EPYC, Intel Xeon)."]}